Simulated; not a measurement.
{"formula": "Ac2Ni2Se", "space_group": "R-3m", "property": "orbital make-up of the electronic states", "method": {"name": "r²SCAN+rVV10, with Löwdin's projections of the states", "program": "our DFT code", "known_error": "In our tests on 61 crystals, our DFT code and VASP agreed within 0.05 eV on a centre and 1 point on a share nine times in ten, but another choice of orbitals often changes a share by 10 to 60% of itself, and typically moves a centre by 0.1 eV, or by 0.3 for an early metal's d and 0.7 for a metal's p."}, "notes": ["Our DFT code projects the states on free atoms' orbitals, made orthogonal by Löwdin's method, and our own script averages over energy, so counts and shares are approximate.", "A shell's centre is the mean energy of the middle 80% of its filled states, over all its element's atoms, and its marks are the means around their 10% and 90% points. Its count includes its share of the bonds, so a formally empty shell has one too.", "Energies are from the Fermi level, and states are counted down to −12 eV, or −17 for Ac 6d and Se 4p. A shell may have gaps between its marks, so its centre is a mean and needn't be a level. Weight in a distant band can pull a mark far out, and the centre too.", "Densities of states are of both spins, and are converged to about 5%, except beside narrow peaks and in dips. Those at the Fermi level are averaged over about 0.1 eV, so beside a steep edge they take in its tail.", "The rest of the states lies in shells that aren't named, such as most elements' outer s, or in no orbital, as between the atoms. Most metals' empty p shells aren't projected on, so their neighbours' counts and shares take in part of that weight.", "The d shell of Ac is wide enough to take in part of the neighbours' states, so its weight in the filled states and at the Fermi level can be too high.", "The f shell of Ac is empty in the free atom, so its count is mixed in from other states, and its weight in the filled states and at the Fermi level depends much on the projection.", "These states are calculated without spin–orbit coupling, which would split Se 4p."], "caution": "The crystal's structure or ground state is in some doubt; see the notes after the results.", "structure": {"cell": {"a": 4.18, "c": 24.891}, "sites": [["Ac", "6c", 0, 0, 0.4189], ["Ni", "6c", 0, 0, 0.1679], ["Se", "3a", 0, 0, 0]], "relaxed_in": "r²SCAN+rVV10", "starting_structure": "a guess, made by putting other elements into another crystal's structure, and relaxing or resizing it with learned potentials"}, "values": {"filled_shells": {"Ac 6d": {"electrons_per_atom": 2.2, "centre_eV": null, "lower_mark_eV": null, "upper_mark_eV": -0.5}, "Ac 5f": {"electrons_per_atom": 0.4, "centre_eV": -2.53, "lower_mark_eV": -4.2, "upper_mark_eV": -0.8}, "Ni 3d": {"electrons_per_atom": 8.8, "centre_eV": -1.9, "lower_mark_eV": -2.9, "upper_mark_eV": -0.9}, "Se 4p": {"electrons_per_atom": 4.5, "centre_eV": -3.79, "lower_mark_eV": -4.9, "upper_mark_eV": -2.5}}, "states_at_the_fermi_level_per_eV_per_atom": 0.82, "mean_states_per_eV_per_atom_in_ranges_from_the_fermi_level": {"−1.5 to 0 eV": 0.93, "−0.3 to 0 eV": 0.58, "0 to 0.3 eV": 0.72, "0 to 1.5 eV": 0.79}, "shares_at_the_fermi_level_percent": {"Ni 3d": 55, "Ac 6d": 28, "Ac 5f": 4, "Se 4p": 2, "the rest": 11}, "states_at_the_fermi_level_per_eV_per_atom_of_its_element": {"Ac 6d": 0.58, "Ac 5f": 0.078, "Ni 3d": 1.13, "Se 4p": 0.074}}, "ground_state": {"method": "r²SCAN+rVV10", "program": "our DFT code", "energy_above_hull_meV_per_atom": 0, "magnetic_order": "ferromagnetic", "kind_of_order_is_decided_in_this_method": false}, "notes_on_the_results": {"notes": ["Part of Ac 6d lies far down, among the s bands, which pull its lower mark down to −8.5 eV, and can pull its centre too, which comes out at −2.91 eV, so neither is given as a value.", "Within 1.5 eV of the Fermi level the density of states, per eV and atom and averaged over about 0.1 eV, is highest (1.71) at −1.20 eV. Within 1.5 eV of the Fermi level it is lowest (0.46) at −0.25 eV.", "The remaining notes are on the crystal's structure and ground state.", "The magnetic order is undecided, since the lowest states are too close to rank with confidence. DFT often gives a metal weak moments that the real one lacks, so this one's may not be real."]}, "run_times": {"this_property": ["Our DFT code, r²SCAN+rVV10 single point with density of states (5 atoms, 10×10×10 k-mesh, 18×18×18 k-mesh for the density of states, spin-polarised): 87 s on 16 vCPUs (Intel Xeon)."]}}